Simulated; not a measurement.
{"material": "P6₃mc MoN(10-10) on Pm-3m SrTiO₃(100)", "family": "metals on semiconductors and insulators", "design": {"substrate": "SrTiO3", "film": "MoN", "fit": 1}, "method": "One abrupt interface between two stoichiometric slabs in vacuum, at 0 K, with the film strained to the substrate. Indices are on the axes of each space group's standard setting. Each crystal was relaxed beforehand in r²SCAN+rVV10 in VASP. The learned potential PET-MAD ranked its faces and endings, and with D3 chose the arrangement, and but for magnetic metals and some other magnets set the film's thinning and inner displacements and each slab's far face, which DFT holds as they are. r²SCAN+rVV10 in our DFT code (PAW, 480 eV, dipole correction) relaxed up to 6 Å on each side of the interface, and the same atoms of each slab alone, for up to three pairs of endings. The values are those of the pair with the highest work of separation less the cost of its two cuts, which is the potential's less what the bare slabs gain in DFT. That pair's bare film is then compared, by its shape, with a table, made once beforehand, of the substrates that this library's calculations relaxed for the same cut of its face. Here the most like of them lies clearly above the lowest in a cell that tiles this one, of those with no more paired anions. So the film is also started from that lowest slab, strained to fit, and relaxed and run in the same way as the search's. It ends 0.31 J/m² lower, so the work of separation, the film's bare levels and the dipole are that film's. Band edges are those of the unstrained bulk crystals in HSE06, plus any spin–orbit shift, lined up by the atoms' potentials in each slab's middle, and followed to the interface along any field there. The spin–orbit shifts of SrTiO₃ are from r²SCAN in VASP.", "check_against_measurements": {"summary": "The barriers were compared with published measurements on 249 pairs, whatever face was measured and with a pair's two barriers related by its measured gap, and were 0.45 eV off for electrons and 0.53 for holes (root mean square), with the largest misses on wide gaps. Their differences between two substrates under one metal beat predicting none, though for electrons only narrowly without the gaps of over 5 eV, but those between two metals on one substrate didn't: they were 0.44 eV off against 0.38, though 70% of those measured at 0.2 eV or more had the right sign. The works were compared with those of 62 pairs, mostly from liquid drops on ceramics or glass and then raised by 28% (the median by which the solid metals' calculated surface energies exceed their liquids' measured surface tensions), and were 0.76 J/m² too high on average, most of all on nitrides, SiC and diamond, and their differences were worse than predicting none (1.04 against 0.54 J/m²). The dipole is unchecked. Where two metals' barriers were calculated to differ by 0.65 eV or more, the measured difference was typically a third of that, so a ranking of metals is the calculation's, and may not hold in real contacts. The 25 electron barriers that were calculated at 0.6 eV or less, with 1.5 eV or more for holes, were 0.5 eV too low on average. About a fifth of the library was added after this comparison: most of its magnets, ordered alloys and semimetals, every crystal of over 24 atoms, and those with Pr, Nd or a noble gas. Eleven electron barriers with those metals, seven of them Cr's, were then 0.77 eV off, or 0.43 without Cr on BN, which was 2.2 eV too low. Three more were stopped unfinished.", "properties": {"electron barrier": {"bar": "missed, with an error in a change of substrate of 0.63 eV, against a bar of 0.40 and 1.31 for predicting no change", "least_change_taken_as_resolved": "0.65 eV"}, "hole barrier": {"bar": "missed, with an error in a change of substrate of 0.80 eV, against a bar of 0.40 and 1.71 for predicting no change", "least_change_taken_as_resolved": "0.8 eV"}}, "failed": {"a barrier's change between two metals on one substrate": "an error of 0.44 eV, against a bar of 0.40 and 0.38 for predicting no change", "work of separation": "an error in a change of 1.04 J/m², against a bar of 0.45 and 0.54 for predicting no change"}}, "known_limit": "Against measurements of liquid metals on crystals with a gap, this method's works of separation did worse than predicting no change. They are those of ideal, clean faces, and can be many times the measured ones, above all on diamond, SiC and nitrides.", "warnings": ["Nothing tests how far the two crystals would react in time, or whether this interface could be grown. Other faces, endings or oxygen contents can give very different values."], "caution": "Some of these results are doubtful; see the notes after them.", "substrate": {"formula": "SrTiO3", "space_group": "Pm-3m", "lattice_lengths_A": [3.902, 3.902, 3.902], "face": "(100)", "cells_in_the_ending": 1, "outer_planes_before_relaxing": "TiO₂, SrO at 2.0 Å", "on_the_relaxed_bare_face": "each element's outermost atom lies at a depth of 0.0 Å for O, 0.1 Å for Ti and 1.8 Å for Sr", "hse06_gap_eV": 3.34, "r2scan_rvv10_gap_without_spin_orbit_coupling_eV": 2.27, "spin_orbit_coupling_included": true, "bare_ionisation_energy_eV": 7.15, "bare_electron_affinity_eV": 3.81}, "film": {"formula": "MoN", "space_group": "P6_3mc", "lattice_lengths_A": [5.733, 5.733, 5.637], "face": "(10-10)", "cells_in_the_ending": 1, "outer_planes_before_relaxing": "N₂, Mo₄ at 0.8 Å, N₂ at 1.7 Å, N₂ at 2.5 Å", "on_the_relaxed_bare_face": "each element's outermost atom lies at a depth of 0.0 Å for N and 0.8 Å for Mo", "note": "The lattice lengths are the unstrained crystal's, and the bare levels the strained film's.", "bare_work_function_eV": 4.97}, "fit": "1 cell of MoN(10-10) on 2 of SrTiO₃(100), with [1-210] along [011], in 30.5 Å² and 98 atoms; the film is strained by −2.1% and −3.8% in the plane and +3.4% along its normal", "values": {"electron_barrier_eV": 0.63, "hole_barrier_eV": 2.71, "work_of_separation_J_per_m2": 1.86, "shortest_distance_across_A": 1.98, "interface_dipole_eV": 0.53}, "standard_errors": {"work_of_separation_J_per_m2": 0.01, "interface_dipole_eV": 0.01}, "definitions": {"electron_barrier_eV": "The substrate's conduction edge less the Fermi level.", "hole_barrier_eV": "The Fermi level less the substrate's valence edge.", "work_of_separation_J_per_m2": "The energy to part the interface into two relaxed slabs, with the film still strained.", "shortest_distance_across_A": "The shortest distance between an atom of the substrate and one of the film.", "interface_dipole_eV": "How far joining raises the film's levels against the substrate's, from where a common vacuum level puts them.", "standard_errors": "Rough allowances for tied endings or joined cells, a field in a slab, charge in r²SCAN's bands or a semimetal's gap on the k-mesh. They aren't statistical, and leave out the method's own error."}, "search": ["the learned potential PET-MAD, with D3's dispersion, relaxed 32 placings of 4 pairs of endings, and has a work of separation of 2.39 J/m² for this one, against its own bare slabs", "SrTiO₃ ends, before relaxing and in one cell of its face, in TiO₂, SrO at 2.0 Å", "MoN ends, before relaxing and in one cell of its face, in N₂, Mo₄ at 0.8 Å, N₂ at 1.7 Å, N₂ at 2.5 Å"], "other_endings": ["with MoN ending in another arrangement of the same planes, the search's own cells rank 0.04 J/m² behind in the same DFT, and that pair was taken no further", "with SrTiO₃ ending in SrO, TiO₂ at 2.0 Å and MoN ending in another arrangement of the same planes, the search's own cells rank 0.89 J/m² behind in the same DFT, and that pair was taken no further", "another pair of endings ties with the first, in this ranking or in the potential's alone, so its values could have come first"], "bonding": "shortest distance across 1.98 Å (N–Ti, the film's atom first); contacts within 1.17 times their covalent radii and 0.7 Å of both atoms' shortest: N–Ti 3.3 per nm² at 1.98 Å, Mo–O 6.6 per nm² at 2.04–2.05 Å, Mo–Ti 6.6 per nm² at 3.21–3.22 Å", "structure": {"cell_A": [[3.902, 3.902, 0.0], [-3.902, 3.902, 0.0], [0.0, 0.0, 48.0]], "symbols": "Sr O Ti O O Sr O Ti O O Sr O Ti O O Sr O Ti O O Sr O Ti O O Sr O Ti O O Sr O Ti O O Sr O Ti O O Sr O Ti O O Sr O Ti O O N N Mo Mo Mo Mo N N N N Mo Mo Mo Mo N N N N Mo Mo Mo Mo N N N N Mo Mo Mo Mo N N N N Mo Mo Mo Mo N N N N Mo Mo Mo Mo N N", "substrate_atoms": 50, "positions_from_the_learned_potential_A": [[-3.9, 3.9, 7.45], [-1.95, 5.85, 7.24], [1.95, 1.95, 9.14], [-0.0, 1.95, 9.19], [-1.95, 3.9, 9.19], [-3.9, 3.9, 11.2], [-1.95, 5.85, 11.15], [1.95, 1.95, 13.09], [-0.0, 1.95, 13.09], [-1.95, 3.9, 13.09], [0.0, 0.0, 15.04], [1.95, 1.95, 15.04], [1.95, 1.95, 16.99], [-0.0, 1.95, 16.99], [-1.95, 3.9, 16.99], [0.0, 0.0, 18.94], [1.95, 1.95, 18.94], [1.95, 1.95, 20.85], [-0.0, 1.91, 20.82], [-1.91, 3.91, 20.96], [-3.9, 3.9, 22.8], [1.8, 2.11, 22.82], [-1.86, 5.77, 24.68], [-0.04, 2.05, 24.98], [-1.97, 3.93, 24.57], [0.0, 3.9, 7.45], [1.95, 5.85, 7.24], [-1.95, 1.95, 9.14], [-0.0, 5.85, 9.19], [1.95, 3.9, 9.19], [0.0, 3.9, 11.2], [1.95, 5.85, 11.15], [1.95, 5.85, 13.09], [-0.0, 5.85, 13.09], [1.95, 3.9, 13.09], [-0.0, 3.9, 15.04], [1.95, 5.85, 15.04], [1.95, 5.85, 16.99], [-0.0, 5.85, 16.99], [1.95, 3.9, 16.99], [-0.0, 3.9, 18.94], [1.95, 5.85, 18.94], [1.97, 5.83, 20.89], [-0.0, 5.9, 20.96], [1.91, 3.91, 20.83], [0.02, 3.88, 22.83], [-1.81, 1.82, 22.86], [-1.98, 1.98, 24.81], [-0.02, 5.88, 24.56], [1.86, 3.94, 24.98], [1.06, 4.81, 40.74], [-1.0, 2.97, 40.76], [-0.93, 1.1, 40.01], [0.89, 2.91, 40.0], [-0.87, 4.89, 39.93], [0.99, 6.75, 39.93], [2.91, 2.97, 39.2], [-2.88, 4.85, 39.21], [-1.86, 1.88, 38.37], [0.09, 3.83, 38.36], [0.04, 5.84, 37.63], [-1.9, 3.88, 37.61], [0.07, 1.89, 37.45], [2.02, 3.87, 37.4], [-3.78, 3.81, 36.6], [-1.83, 5.75, 36.61], [-0.97, 2.94, 35.86], [0.94, 4.94, 35.86], [1.05, 2.94, 35.11], [2.94, 4.84, 35.09], [-2.86, 2.94, 34.8], [-0.96, 4.84, 34.82], [0.94, 1.05, 34.05], [2.9, 2.96, 34.05], [0.13, 3.79, 33.31], [-1.83, 1.84, 33.27], [-1.86, 3.87, 32.53], [0.03, 5.79, 32.54], [1.98, 3.84, 32.24], [0.09, 1.92, 32.24], [-1.82, 5.74, 31.46], [-3.78, 3.79, 31.51], [0.94, 4.92, 30.74], [-1.03, 3.0, 30.74], [-0.92, 0.99, 30.0], [0.97, 2.89, 29.95], [-0.91, 4.88, 29.68], [0.98, 6.79, 29.72], [2.86, 3.02, 28.99], [0.94, 1.01, 29.0], [-1.8, 1.81, 28.23], [0.13, 3.78, 28.09], [0.08, 5.88, 27.46], [-1.96, 3.83, 27.47], [-0.06, 1.91, 27.01], [2.01, 3.97, 27.02], [-3.82, 3.83, 26.64], [-1.89, 5.8, 26.7]], "relaxed_positions_A": [[-3.9, 3.9, 7.45], [-1.95, 5.85, 7.24], [1.95, 1.95, 9.14], [-0.0, 1.95, 9.19], [-1.95, 3.9, 9.19], [-3.9, 3.9, 11.2], [-1.95, 5.85, 11.15], [1.95, 1.95, 13.09], [0.0, 1.95, 13.09], [-1.95, 3.9, 13.09], [0.0, 0.0, 15.04], [1.95, 1.95, 15.04], [1.95, 1.95, 16.99], [0.0, 1.95, 16.99], [-1.95, 3.9, 16.99], [0.0, 0.0, 18.94], [1.95, 1.95, 18.94], [1.95, 1.96, 20.87], [-0.0, 1.93, 20.82], [-1.94, 3.91, 20.97], [-3.9, 3.91, 22.81], [1.8, 2.11, 22.81], [-1.88, 5.78, 24.7], [-0.04, 2.06, 24.97], [-1.98, 3.93, 24.55], [0.0, 3.9, 7.45], [1.95, 5.85, 7.24], [-1.95, 1.95, 9.14], [-0.0, 5.85, 9.19], [1.95, 3.9, 9.19], [0.0, 3.9, 11.2], [1.95, 5.85, 11.15], [1.95, 5.85, 13.09], [0.0, 5.85, 13.09], [1.95, 3.9, 13.09], [0.0, 3.9, 15.04], [1.95, 5.85, 15.04], [1.95, 5.85, 16.99], [0.0, 5.85, 16.99], [1.95, 3.9, 16.99], [0.0, 3.9, 18.94], [1.95, 5.85, 18.94], [1.97, 5.83, 20.91], [-0.01, 5.88, 20.96], [1.93, 3.91, 20.81], [0.02, 3.89, 22.84], [-1.81, 1.81, 22.86], [-1.99, 2.0, 24.81], [-0.02, 5.89, 24.56], [1.85, 3.94, 24.97], [1.07, 4.8, 40.77], [-0.99, 2.96, 40.8], [-0.91, 1.08, 40.05], [0.9, 2.89, 40.04], [-0.86, 4.88, 39.97], [1.0, 6.73, 39.97], [2.93, 2.95, 39.24], [-2.87, 4.83, 39.25], [-1.85, 1.86, 38.4], [0.1, 3.82, 38.4], [0.06, 5.82, 37.67], [-1.89, 3.86, 37.65], [0.08, 1.87, 37.49], [2.03, 3.85, 37.44], [-3.76, 3.79, 36.63], [-1.82, 5.74, 36.65], [-0.96, 2.92, 35.9], [0.95, 4.92, 35.9], [1.06, 2.92, 35.15], [2.95, 4.82, 35.13], [-2.85, 2.92, 34.84], [-0.95, 4.82, 34.86], [0.95, 1.03, 34.09], [2.91, 2.94, 34.09], [0.14, 3.77, 33.35], [-1.82, 1.82, 33.31], [-1.85, 3.86, 32.57], [0.04, 5.77, 32.58], [1.99, 3.82, 32.28], [0.1, 1.9, 32.28], [-1.81, 5.72, 31.51], [-3.77, 3.78, 31.58], [0.95, 4.9, 30.77], [-0.99, 2.96, 30.77], [-0.93, 0.94, 30.05], [1.02, 2.88, 30.01], [-0.92, 4.84, 29.71], [1.01, 6.79, 29.73], [2.89, 2.96, 29.06], [0.96, 1.01, 29.07], [-1.78, 1.78, 28.25], [0.13, 3.77, 28.14], [0.11, 5.88, 27.48], [-1.98, 3.79, 27.48], [-0.04, 1.96, 27.01], [1.95, 3.94, 27.01], [-3.86, 3.86, 26.74], [-1.85, 5.75, 26.69]], "largest_force_eV_per_A": 0.061}, "notes_on_the_results": {"warnings": ["Alone, the slab of MoN has rearranged, moving an atom of N by 1.5 Å. Its bare levels are that slab's, and the work is measured against it.", "The joined cell is the search's own, and wasn't started again from the lower bare film, so it may not be the lowest. A lower one would have a higher work, and could have another line-up and dipole.", "The comparison with measurements had each search's own bare slabs and joined cell, so it doesn't test a work that is found this way."]}, "run_times": ["structure search with the learned potential PET-MAD and D3 (98 atoms): 260 s on 16 vCPUs (AMD EPYC).", "r²SCAN+rVV10 potentials and edges of a bulk crystal in our DFT code (5 atoms): 4 s on 16 vCPUs (AMD EPYC).", "HSE06 band edges of a bulk crystal in our DFT code (5 atoms): 5 s on 16 vCPUs (Intel Xeon).", "r²SCAN+rVV10 relaxation of a slab in our DFT code, 7 runs (48 to 98 atoms): 39 to 585 s each on 16 vCPUs (AMD EPYC).", "r²SCAN+rVV10 single point of a slab in our DFT code, 7 runs (48 to 98 atoms): 37 to 330 s each on 16 vCPUs (AMD EPYC, Intel Xeon).", "r²SCAN+rVV10 relaxation of the film that starts from the table's slab in our DFT code (48 atoms): 402 s on 16 vCPUs (Intel Xeon).", "r²SCAN+rVV10 single point of the film that starts from the table's slab in our DFT code (48 atoms): 81 s on 16 vCPUs (Intel Xeon).", "HSE06 band edges of SrTiO₃, at listed points and over the zone, in our DFT code (5 atoms): 12 s on 16 vCPUs (Intel Xeon)."]}